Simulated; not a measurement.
{"formula": "La11Pd4Al9", "space_group": "Cmmm", "property": "orbital make-up of the electronic states", "method": {"name": "r²SCAN, with Löwdin's projections of the states", "program": "our DFT code", "known_error": "In our tests on 61 crystals, our DFT code and VASP agreed within 0.05 eV on a centre and 1 point on a share nine times in ten, but another choice of orbitals often changes a share by 10 to 60% of itself, and typically moves a centre by 0.1 eV, or by 0.3 for an early metal's d and 0.7 for a metal's p."}, "notes": ["Our DFT code projects the states on free atoms' orbitals, made orthogonal by Löwdin's method, and our own script averages over energy, so counts and shares are approximate.", "A shell's centre is the mean energy of the middle 80% of its filled states, over all its element's atoms, and its marks are the means around their 10% and 90% points. Its count includes its share of the bonds, so a formally empty shell has one too.", "Energies are from the Fermi level, and states are counted down to −12 eV, or −17 for La 5d and Al 3p. A shell may have gaps between its marks, so its centre is a mean and needn't be a level. Weight in a distant band can pull a mark far out, and the centre too.", "Densities of states are of both spins, and are converged to about 5%, except beside narrow peaks and in dips. Those at the Fermi level are averaged over about 0.1 eV, so beside a steep edge they take in its tail.", "The rest of the states lies in shells that aren't named, such as most elements' outer s, or in no orbital, as between the atoms. Most metals' empty p shells aren't projected on, so their neighbours' counts and shares take in part of that weight.", "The d shell of La is wide enough to take in part of the neighbours' states, so its weight in the filled states and at the Fermi level can be too high.", "The f shell of La is empty in the free atom, so its count is mixed in from other states, and its weight in the filled states and at the Fermi level depends much on the projection."], "structure": {"cell": {"a": 14.593, "b": 21.88, "c": 3.893}, "sites": [["La", "2a", 0, 0, 0], ["La", "4g", 0.309, 0, 0], ["La", "4i", 0, 0.1637, 0], ["La", "4i", 0, 0.3729, 0], ["La", "8p", 0.2349, 0.177, 0], ["Pd", "8q", 0.1593, 0.3974, 0.5], ["Al", "2c", 0.5, 0, 0.5], ["Al", "8q", 0.0972, 0.2694, 0.5], ["Al", "8q", 0.1523, 0.0677, 0.5]], "relaxed_in": "r²SCAN", "starting_structure": "a guess, made by putting other elements into a known structure and scaling its cell"}, "values": {"filled_shells": {"La 5d": {"electrons_per_atom": 2.2, "centre_eV": -1.99, "lower_mark_eV": -4.9, "upper_mark_eV": -0.3}, "La 4f": {"electrons_per_atom": 0.2, "centre_eV": -1.39, "lower_mark_eV": -3.9, "upper_mark_eV": -0.2}, "Pd 4d": {"electrons_per_atom": 9.2, "centre_eV": -3.56, "lower_mark_eV": -4.2, "upper_mark_eV": -2.8}, "Al 3p": {"electrons_per_atom": 2.0, "centre_eV": -1.62, "lower_mark_eV": -4.1, "upper_mark_eV": -0.4}}, "states_at_the_fermi_level_per_eV_per_atom": 0.55, "mean_states_per_eV_per_atom_in_ranges_from_the_fermi_level": {"−1.5 to 0 eV": 0.72, "−0.3 to 0 eV": 0.63, "0 to 0.3 eV": 0.57, "0 to 1.5 eV": 0.84}, "shares_at_the_fermi_level_percent": {"La 5d": 53, "Al 3p": 26, "La 4f": 8, "Pd 4d": 4, "the rest": 11}, "states_at_the_fermi_level_per_eV_per_atom_of_its_element": {"La 5d": 0.63, "La 4f": 0.092, "Pd 4d": 0.12, "Al 3p": 0.37}}, "ground_state": {"method": "r²SCAN", "program": "our DFT code", "energy_above_hull_meV_per_atom": 39, "magnetic_order": "none"}, "notes_on_the_results": {"notes": ["Within 1.5 eV of the Fermi level the density of states, per eV and atom and averaged over about 0.1 eV, is highest (1.33) at the upper end of that range. Within 1.5 eV of the Fermi level it is lowest (0.55) at the Fermi level."]}, "run_times": {"this_property": ["Our DFT code, r²SCAN single point with density of states (24 atoms, 81 k-points, 612-point k-mesh for the density of states): 3.9 min on 16 vCPUs (Intel Xeon)."]}}